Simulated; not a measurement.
{"material": "Pmc2₁ ScAlN₂(110) [wurtzite (10-10)] on F-43m BeTe(110)", "family": "junctions of semiconductors and insulators", "design": {"substrate": "BeTe", "film": "ScAlN2", "fit": 1}, "method": "One abrupt interface between two stoichiometric slabs in vacuum, at 0 K, with the film strained to the substrate. Indices are on the axes of each space group's standard setting. Each crystal was relaxed beforehand in r²SCAN+rVV10 in VASP. The learned potential PET-MAD ranked its faces and endings, and with D3 chose the arrangement, and but for magnetic metals and some other magnets set the film's thinning and inner displacements and each slab's far face, which DFT holds as they are. r²SCAN+rVV10 in our DFT code (PAW, 480 eV, dipole correction) relaxed up to 6 Å on each side of the interface, and the same atoms of each slab alone, for up to three pairs of endings. The values are those of the pair with the highest work of separation less the cost of its two cuts, which is the potential's less what the bare slabs gain in DFT. Band edges are those of the unstrained bulk crystals in HSE06, plus any spin–orbit shift from r²SCAN in VASP, lined up by the atoms' potentials in each slab's middle, and followed to the interface along any field there.", "check_against_measurements": {"summary": "The valence offsets were compared with published measurements on 103 pairs, whatever face was measured, and the conduction offsets on 40, many of them derived from measured gaps. They were 0.91 and 0.93 eV off (root mean square). Half of the valence offsets were within 0.38 eV, but 19 missed by over 1 eV, and the worst by 3.9 eV. Sorted afterwards, those with a face that is said to be made neutral by a partly filled plane, or with a warning of a field, did no better than predicting no change, and those with a gap of over 6 eV were about 1.2 eV off. The work and the dipole are unchecked. About a fifth of the library was added after this comparison: most of its magnets, ordered alloys and semimetals, every crystal of over 24 atoms, and those with Pr, Nd or a noble gas.", "properties": {"valence offset": {"bar": "missed, with a mean error in a change of 0.92 eV, against a bar of 0.35 and 1.76 for predicting no change", "least_change_taken_as_resolved": "0.95 eV"}, "conduction offset": {"bar": "missed, with a mean error in a change of 0.70 eV, against a bar of 0.35 and 1.42 for predicting no change", "least_change_taken_as_resolved": "0.95 eV"}}}, "known_limit": "Our DFT code often warns that a k-mesh, which is shifted off Γ, lacks the crystal's symmetry. For 107 bulk crystals with that warning, the HSE06 gaps were within 0.1 eV of VASP's. Its effect on the slabs is untested.", "warnings": ["ScAlN₂ is a small ordered cell, which stands for a crystal whose mixed atoms are usually disordered. Its gap and band edges may differ from a random one's by a few tenths of an eV.", "Nothing tests how far the two crystals would react in time, or whether this interface could be grown. Other faces, endings or oxygen contents can give very different values."], "caution": "Some of these results are doubtful; see the notes after them.", "substrate": {"formula": "BeTe", "space_group": "F-43m", "lattice_lengths_A": [5.645, 5.645, 5.645], "face": "(110)", "cells_in_the_ending": 1, "outer_planes_before_relaxing": "BeTe, BeTe at 2.0 Å", "on_the_relaxed_bare_face": "each element's outermost atom lies at a depth of 0.0 Å for Te and 0.6 Å for Be", "hse06_gap_eV": 2.38, "r2scan_rvv10_gap_without_spin_orbit_coupling_eV": 2.3, "spin_orbit_coupling_included": true, "bare_ionisation_energy_eV": 5.41, "bare_electron_affinity_eV": 3.03}, "film": {"formula": "ScAlN2", "space_group": "Pmc2_1", "lattice_lengths_A": [3.322, 5.916, 4.934], "face": "(110)", "cells_in_the_ending": 1, "outer_planes_before_relaxing": "ScAlN₂, ScAlN₂ at 1.0 Å, ScAlN₂ at 3.0 Å", "on_the_relaxed_bare_face": "each element's outermost atom lies at a depth of 0.0 Å for Sc, 0.1 Å for N and 0.4 Å for Al", "note": "The lattice lengths are the unstrained crystal's, and the bare levels the strained film's.", "hse06_gap_eV": 4.21, "r2scan_rvv10_gap_without_spin_orbit_coupling_eV": 3.37, "spin_orbit_coupling_included": false, "bare_ionisation_energy_eV": 5.2, "bare_electron_affinity_eV": 0.99}, "fit": "2 cells of ScAlN₂(110) on 3 of BeTe(110), with [1-10] along [1-1-2], in 67.6 Å² and 172 atoms; the film is strained by +1.9% and −0.9% in the plane and −0.8% along its normal", "values": {"valence_offset_eV": -2.33, "conduction_offset_eV": -0.51, "work_of_separation_J_per_m2": 1.25, "shortest_distance_across_A": 1.59, "interface_dipole_eV": -2.55, "alignment": "staggered (type II), with the lower conduction edge in ScAlN₂ and the higher valence edge in BeTe"}, "standard_errors": {}, "definitions": {"valence_offset_eV": "The film's valence edge less the substrate's.", "conduction_offset_eV": "The film's conduction edge less the substrate's.", "work_of_separation_J_per_m2": "The energy to part the interface into two relaxed slabs, with the film still strained.", "shortest_distance_across_A": "The shortest distance between an atom of the substrate and one of the film.", "interface_dipole_eV": "How far joining raises the film's levels against the substrate's, from where a common vacuum level puts them."}, "search": ["the learned potential PET-MAD, with D3's dispersion, relaxed 32 placings, and has a work of separation of 1.35 J/m² for this one", "BeTe ends, before relaxing and in one cell of its face, in BeTe, BeTe at 2.0 Å", "ScAlN₂ ends, before relaxing and in one cell of its face, in ScAlN₂, ScAlN₂ at 1.0 Å, ScAlN₂ at 3.0 Å", "ScAlN₂'s indices are on its ordered cell's axes, and its (110) is the (10-10) face of its parent wurtzite"], "other_endings": [], "bonding": "shortest distance across 1.59 Å (N–Be, the film's atom first); contacts within 1.17 times their covalent radii and 0.7 Å of both atoms' shortest: N–Be 4.4 per nm² at 1.59–1.75 Å, Al–Be 1.5 per nm² at 2.23 Å, Al–Te 1.5 per nm² at 2.65 Å, Sc–Te 5.9 per nm² at 3.04–3.56 Å", "structure": {"cell_A": [[3.992, 5.645, 0.0], [-7.983, 5.645, 0.0], [0.0, 0.0, 51.84]], "symbols": "Be Te Be Te Be Te Be Te Be Te Be Te Be Te Be Te Be Te Be Te Be Te Be Te Be Te Be Te Be Te Be Te Be Te Be Te Be Te Be Te Be Te Be Te Be Te Be Te Be Te Be Te Be Te Be Te Be Te Be Te N Sc Al N N Al Sc N N Sc Al N N Al Sc N N Sc Al N N Al Sc N N Sc Al N N Al Sc N N Sc Al N N Al Sc N N Sc Al N N Al Sc N N Sc Al N N Al Sc N N Sc Al N N Al Sc N N Sc Al N N Al Sc N N Sc Al N N Al Sc N N Sc Al N N Al Sc N N Sc Al N N Al Sc N N Sc Al N N Al Sc N N Sc Al N N Al Sc N", "substrate_atoms": 60, "positions_from_the_learned_potential_A": [[-1.99, 8.06, 7.21], [-3.99, 6.95, 6.57], [-3.99, 5.66, 8.65], [-5.98, 4.24, 8.74], [-1.99, 8.46, 10.73], [-3.99, 7.04, 10.7], [-3.99, 5.64, 12.7], [-5.99, 4.23, 12.7], [-2.0, 8.47, 14.69], [-3.99, 7.06, 14.69], [-3.99, 5.64, 16.69], [-5.99, 4.23, 16.69], [-2.0, 8.47, 18.69], [-3.99, 7.06, 18.69], [-3.99, 5.71, 20.77], [-5.97, 4.25, 20.67], [-2.12, 8.52, 22.68], [-3.98, 7.03, 22.84], [-3.65, 3.87, 26.18], [-6.03, 4.37, 24.76], [-5.98, 8.06, 7.21], [0.01, 1.3, 6.57], [0.0, 0.01, 8.65], [2.0, 4.24, 8.74], [-5.99, 8.46, 10.73], [0.0, 1.4, 10.7], [0.0, 0.0, 12.7], [2.0, 4.23, 12.7], [-5.99, 8.47, 14.69], [0.0, 1.41, 14.69], [-7.98, 5.64, 16.69], [2.0, 4.23, 16.69], [-5.99, 8.47, 18.69], [-0.0, 1.41, 18.69], [-3.99, 11.27, 20.68], [1.98, 4.22, 20.65], [-6.01, 8.32, 22.56], [0.01, 1.25, 22.7], [-4.21, 10.83, 25.52], [1.85, 4.11, 24.56], [-1.99, 2.41, 7.21], [0.01, 6.95, 6.57], [0.0, 5.66, 8.65], [-1.99, 4.24, 8.74], [-1.99, 2.81, 10.73], [0.0, 7.04, 10.7], [-0.0, 5.64, 12.7], [-2.0, 4.23, 12.7], [-2.0, 2.82, 14.69], [0.0, 7.06, 14.69], [0.0, 5.64, 16.69], [-2.0, 4.23, 16.69], [-2.0, 2.82, 18.69], [0.0, 7.06, 18.69], [-0.02, 5.61, 20.64], [-2.02, 4.23, 20.65], [-1.9, 2.64, 22.5], [-0.07, 7.11, 22.61], [-0.1, 5.29, 24.07], [-1.87, 3.85, 24.57], [-5.27, 5.49, 45.11], [-6.92, 6.59, 45.27], [-4.85, 9.26, 44.84], [-3.49, 8.17, 45.19], [1.63, 2.71, 44.37], [0.05, 3.76, 44.34], [-2.05, 9.35, 44.35], [3.72, 5.28, 44.25], [-4.2, 6.81, 42.37], [-6.01, 7.99, 42.34], [-3.95, 10.7, 42.33], [-2.49, 9.52, 42.32], [2.66, 4.09, 41.51], [1.06, 5.11, 41.44], [-5.08, 5.09, 41.43], [0.67, 0.97, 41.39], [-3.21, 8.16, 39.53], [-5.01, 9.38, 39.51], [-6.99, 6.43, 39.5], [-5.51, 5.25, 39.44], [3.63, 5.47, 38.63], [2.03, 6.48, 38.57], [-4.09, 6.45, 38.55], [1.64, 2.34, 38.53], [-2.26, 9.52, 36.66], [-4.06, 10.74, 36.64], [-6.03, 7.78, 36.62], [-4.56, 6.61, 36.57], [0.6, 1.18, 35.75], [-1.0, 2.19, 35.7], [-3.14, 7.8, 35.68], [2.6, 3.69, 35.66], [-5.29, 5.22, 33.79], [-7.09, 6.44, 33.77], [-5.08, 9.13, 33.75], [-3.6, 7.96, 33.69], [1.56, 2.53, 32.88], [-0.04, 3.54, 32.82], [-2.18, 9.16, 32.81], [3.56, 5.05, 32.79], [-4.3, 6.63, 30.9], [-6.08, 7.86, 30.88], [-4.1, 10.5, 30.91], [-2.62, 9.32, 30.81], [2.54, 3.96, 29.95], [0.91, 4.92, 29.95], [-5.19, 4.92, 30.0], [0.52, 0.78, 30.03], [-3.3, 7.97, 27.98], [-5.06, 9.27, 27.98], [-7.16, 6.29, 28.14], [-5.73, 5.09, 28.03], [3.46, 5.55, 27.03], [1.88, 6.38, 27.46], [-4.49, 6.4, 27.0], [-6.36, 7.81, 27.43], [-1.28, 2.67, 45.11], [-2.93, 3.77, 45.27], [-0.85, 6.44, 44.84], [0.51, 5.35, 45.19], [-2.36, 5.53, 44.37], [-3.94, 6.59, 44.34], [1.94, 6.53, 44.35], [-0.27, 8.1, 44.25], [-0.21, 3.99, 42.37], [-2.02, 5.17, 42.34], [0.04, 7.88, 42.33], [1.5, 6.7, 42.32], [-1.34, 6.91, 41.51], [-2.94, 7.94, 41.44], [-1.08, 2.26, 41.43], [-3.32, 3.79, 41.39], [0.78, 5.34, 39.53], [-1.02, 6.56, 39.51], [-3.0, 3.6, 39.5], [-1.52, 2.43, 39.44], [-0.36, 8.3, 38.63], [-1.96, 9.3, 38.57], [-0.1, 3.63, 38.55], [-2.35, 5.16, 38.53], [1.73, 6.69, 36.66], [-0.07, 7.91, 36.64], [-2.04, 4.96, 36.62], [-0.56, 3.78, 36.57], [-3.39, 4.0, 35.75], [-4.99, 5.01, 35.7], [0.85, 4.98, 35.68], [-1.39, 6.52, 35.66], [-1.3, 2.4, 33.79], [-3.1, 3.62, 33.77], [-1.08, 6.31, 33.75], [0.39, 5.14, 33.69], [-2.44, 5.36, 32.88], [-4.04, 6.36, 32.82], [1.81, 6.34, 32.81], [-0.44, 7.87, 32.79], [-0.31, 3.82, 30.93], [-2.11, 5.05, 30.91], [-0.12, 7.66, 30.9], [1.37, 6.52, 30.8], [-1.44, 6.74, 29.89], [-3.04, 7.74, 29.93], [-1.15, 2.11, 30.05], [-3.46, 3.61, 30.08], [0.58, 5.17, 28.0], [-1.3, 6.38, 27.86], [-3.08, 3.44, 28.28], [-1.54, 2.37, 28.04], [-0.31, 8.22, 27.1], [-1.98, 9.09, 27.25], [0.02, 3.34, 26.92], [-2.91, 5.01, 27.23]], "relaxed_positions_A": [[-1.99, 8.06, 7.21], [-3.99, 6.95, 6.57], [-3.99, 5.66, 8.65], [-5.98, 4.24, 8.74], [-1.99, 8.46, 10.73], [-3.99, 7.04, 10.7], [-3.99, 5.64, 12.7], [-5.99, 4.23, 12.7], [-2.0, 8.47, 14.69], [-3.99, 7.06, 14.69], [-3.99, 5.64, 16.69], [-5.99, 4.23, 16.69], [-2.0, 8.47, 18.69], [-3.99, 7.06, 18.69], [-3.98, 5.71, 20.76], [-5.97, 4.26, 20.68], [-2.09, 8.52, 22.66], [-3.97, 7.05, 22.85], [-3.66, 3.87, 26.17], [-6.0, 4.41, 24.78], [-5.98, 8.06, 7.21], [0.01, 1.3, 6.57], [0.0, 0.01, 8.65], [2.0, 4.24, 8.74], [-5.99, 8.46, 10.73], [0.0, 1.4, 10.7], [0.0, 0.0, 12.7], [2.0, 4.23, 12.7], [-5.99, 8.47, 14.69], [0.0, 1.41, 14.69], [-7.98, 5.64, 16.69], [2.0, 4.23, 16.69], [-5.99, 8.47, 18.69], [0.0, 1.41, 18.69], [-3.98, 11.27, 20.67], [1.99, 4.22, 20.66], [-6.0, 8.33, 22.54], [0.03, 1.27, 22.69], [-4.19, 10.89, 25.53], [1.87, 4.12, 24.6], [-1.99, 2.41, 7.21], [0.01, 6.95, 6.57], [0.0, 5.66, 8.65], [-1.99, 4.24, 8.74], [-1.99, 2.81, 10.73], [0.0, 7.04, 10.7], [0.0, 5.64, 12.7], [-2.0, 4.23, 12.7], [-2.0, 2.82, 14.69], [0.0, 7.06, 14.69], [0.0, 5.64, 16.69], [-2.0, 4.23, 16.69], [-2.0, 2.82, 18.69], [0.0, 7.06, 18.69], [-0.01, 5.61, 20.63], [-2.01, 4.23, 20.66], [-1.88, 2.65, 22.49], [-0.05, 7.12, 22.62], [-0.08, 5.32, 24.1], [-1.84, 3.84, 24.6], [-5.28, 5.49, 45.11], [-6.93, 6.6, 45.27], [-4.85, 9.27, 44.84], [-3.49, 8.18, 45.2], [1.63, 2.71, 44.37], [0.04, 3.77, 44.34], [-2.06, 9.36, 44.35], [3.71, 5.28, 44.25], [-4.21, 6.82, 42.37], [-6.02, 7.99, 42.34], [-3.96, 10.71, 42.33], [-2.5, 9.52, 42.32], [2.65, 4.1, 41.52], [1.05, 5.12, 41.45], [-5.08, 5.09, 41.44], [0.66, 0.98, 41.4], [-3.22, 8.17, 39.54], [-5.02, 9.39, 39.52], [-7.0, 6.43, 39.5], [-5.52, 5.26, 39.44], [3.63, 5.48, 38.63], [2.03, 6.48, 38.57], [-4.1, 6.46, 38.56], [1.64, 2.34, 38.54], [-2.26, 9.52, 36.66], [-4.06, 10.74, 36.64], [-6.04, 7.78, 36.63], [-4.56, 6.61, 36.57], [0.59, 1.19, 35.76], [-1.01, 2.19, 35.7], [-3.14, 7.81, 35.68], [2.59, 3.7, 35.66], [-5.3, 5.23, 33.79], [-7.1, 6.45, 33.77], [-5.08, 9.14, 33.75], [-3.61, 7.96, 33.7], [1.55, 2.54, 32.89], [-0.05, 3.54, 32.83], [-2.19, 9.16, 32.81], [3.55, 5.05, 32.79], [-4.31, 6.64, 30.91], [-6.1, 7.87, 30.86], [-4.11, 10.5, 30.91], [-2.62, 9.32, 30.83], [2.55, 3.97, 29.96], [0.91, 4.93, 29.94], [-5.2, 4.93, 30.0], [0.51, 0.79, 30.05], [-3.32, 7.98, 27.99], [-5.05, 9.29, 27.96], [-7.17, 6.29, 28.16], [-5.75, 5.09, 28.05], [3.44, 5.58, 27.05], [1.84, 6.41, 27.43], [-4.51, 6.39, 27.0], [-6.36, 7.81, 27.49], [-1.28, 2.67, 45.11], [-2.94, 3.78, 45.27], [-0.86, 6.44, 44.84], [0.5, 5.35, 45.2], [-2.37, 5.54, 44.37], [-3.95, 6.59, 44.34], [1.93, 6.53, 44.35], [-0.28, 8.11, 44.25], [-0.22, 4.0, 42.37], [-2.03, 5.17, 42.34], [0.04, 7.88, 42.33], [1.5, 6.7, 42.32], [-1.34, 6.92, 41.52], [-2.94, 7.94, 41.45], [-1.09, 2.27, 41.44], [-3.33, 3.8, 41.4], [0.77, 5.34, 39.54], [-1.03, 6.56, 39.52], [-3.0, 3.61, 39.5], [-1.53, 2.43, 39.44], [-0.37, 8.3, 38.63], [-1.97, 9.3, 38.57], [-0.11, 3.63, 38.56], [-2.36, 5.17, 38.54], [1.73, 6.7, 36.66], [-0.07, 7.92, 36.64], [-2.05, 4.96, 36.63], [-0.57, 3.79, 36.57], [-3.4, 4.01, 35.76], [-5.0, 5.01, 35.7], [0.85, 4.99, 35.68], [-1.4, 6.52, 35.66], [-1.31, 2.41, 33.79], [-3.11, 3.63, 33.77], [-1.09, 6.31, 33.75], [0.39, 5.14, 33.7], [-2.44, 5.36, 32.89], [-4.04, 6.37, 32.83], [1.8, 6.34, 32.81], [-0.44, 7.87, 32.79], [-0.32, 3.83, 30.94], [-2.12, 5.05, 30.9], [-0.13, 7.66, 30.9], [1.36, 6.51, 30.82], [-1.45, 6.74, 29.91], [-3.05, 7.74, 29.93], [-1.17, 2.11, 30.05], [-3.47, 3.62, 30.1], [0.56, 5.17, 28.01], [-1.31, 6.38, 27.86], [-3.09, 3.44, 28.28], [-1.55, 2.38, 28.07], [-0.31, 8.21, 27.12], [-1.98, 9.09, 27.24], [0.03, 3.34, 26.94], [-2.94, 5.03, 27.26]], "largest_force_eV_per_A": 0.032}, "notes_on_the_results": {"warnings": ["The joined cell has rearranged, moving an atom of Be in BeTe by 2.3 Å, and another search could end elsewhere."]}, "run_times": ["structure search with the learned potential PET-MAD and D3 (172 atoms): 285 s on 16 vCPUs (Intel Xeon).", "r²SCAN+rVV10 potentials and edges of a bulk crystal in our DFT code, 2 runs (2 to 8 atoms): 4 s each on 16 vCPUs (AMD EPYC).", "HSE06 band edges of a bulk crystal in our DFT code, 2 runs (2 to 8 atoms): 5 to 6 s each on 16 vCPUs (AMD EPYC, Intel Xeon).", "r²SCAN+rVV10 relaxation of a slab in our DFT code, 3 runs (60 to 172 atoms): 25 to 731 s each on 16 vCPUs (AMD EPYC, Intel Xeon).", "r²SCAN+rVV10 single point of a slab in our DFT code, 3 runs (60 to 172 atoms): 25 to 145 s each on 16 vCPUs (AMD EPYC, Intel Xeon)."]}